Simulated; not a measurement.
{"formula": "Ra3GaO5", "space_group": "I4/mcm", "property": "band gap", "method": {"name": "HSE06, without phonons or spin–orbit coupling", "program": "The DFT code, with its own PAW data", "known_error": "We have no test on such magnets, and in our tests on 44 magnetic insulators of 3d metals HSE06 missed the measured gap by 0.7 eV on average."}, "notes": ["HSE06 with spin–orbit coupling isn't set up here for magnets.", "Spin–orbit coupling, which is left out, may change this gap.", "The remaining notes are on the crystal's structure and ground state.", "Nearly all the compounds of Ra from which the hull is built are copies of like elements' compounds, so a missing competing phase is likelier than usual.", "r²SCAN can give a metal moments that are too large, or that the real one lacks, and can choose the wrong order."], "caution": "The crystal's structure or ground state is in some doubt; see the notes after the results.", "structure": {"cell": {"a": 7.448, "c": 12.054}, "sites": [["Ra", "4a", 0, 0, 0.25], ["Ra", "8h", 0.1758, 0.6758, 0], ["Ga", "4b", 0, 0.5, 0.25], ["O", "4c", 0, 0, 0], ["O", "16l", 0.1369, 0.6369, 0.3469]], "relaxed_in": "r²SCAN", "starting_structure": "a guess, made by putting other elements into another crystal's structure, with its cell estimated from like compounds, by learned potentials and a fit to DFT's volumes"}, "values": {"band_gap_eV": 0.53, "gap_type": null, "least_direct_gap_eV": null, "band_gap_with_spin_orbit_eV": null, "sizes_of_the_largest_moments_within_atomic_spheres_μB": {"O": 0.84}}, "ground_state": {"method": "r²SCAN", "program": "dft", "energy_above_hull_meV_per_atom": 47, "band_gap_eV": 0.0, "band_gap_with_spin_orbit_eV": 0.0, "magnetic_order": "ferromagnetic"}, "notes_on_the_results": {"notes": ["By itself the majority spin has a gap of 4.95 eV, and the minority spin one of 0.53.", "The band edges were sought over the whole zone, but the least direct gap wasn't.", "HSE06's state is the lowest that the DFT code found in a search among other orbitals, spin states and valences, in the ground state's cell and magnetic order.", "It lies 25 meV per atom below the state that HSE06 reaches without a search, which has no gap.", "Its electrons have less symmetry than the structure, which wasn't relaxed in that state.", "A distortion would probably widen the gap.", "The search can miss a lower state, and doesn't try orders of the charges or orbitals that need a larger cell.", "The gap is from a k-mesh of 16 points, and changes by under 1% on one of 72.", "The structure was relaxed as a metal's, since r²SCAN leaves it no gap.", "The remaining notes are on the crystal's structure and ground state.", "The crystal's carriers and moments are those of holes in its anions' p bands. A functional without exact exchange spreads such holes too far, and so can a hybrid on the same symmetric structure. A real crystal would probably trap them, on single anions or in bonds between two, and not be a magnetic metal."]}, "run_times": {"this_property": ["HSE06 single point (18 atoms, 16 k-points, spin-polarised): 22 s on 16 vCPUs (Intel Xeon).", "HSE06 search for a lower state of the electrons (18 atoms, 16 k-points, spin-polarised): 6.8 min on 16 vCPUs (Intel Xeon).", "HSE06 single point with a search for the band edges (18 atoms, 16 k-points, spin-polarised): 42 s on 16 vCPUs (Intel Xeon).", "HSE06 single point with a search for the band edges, on a denser k-mesh (18 atoms, 72 k-points, spin-polarised): 3.1 min on 16 vCPUs (Intel Xeon).", "Together these used 2.9 vCPU-hours."]}}